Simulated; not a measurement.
{"formula": "Fr5PaSe5", "space_group": "C2/m", "property": "electric field gradients and quadrupole couplings", "method": {"name": "r²SCAN+rVV10", "program": "dft", "known_error": "In our tests on 74 crystals, 83 quadrupole couplings of various elements lay typically 10% from the measured ones, and within 25% four times in five, though small ones can be far off."}, "notes": ["The gradients are for atoms at rest. Vzz is the tensor's principal value of largest size. A site's number counts its element's sites in the structure's order. The gradients are calculated with harder PAW data than usual, which can change the gradients at elements other than Pa by about a tenth.", "Spin–orbit coupling is left out, which can move the gradients at and beside Pa. In our tests it moved some heavy elements' by next to nothing, and Bi's in Bi₂Se₃ by over half.", "The remaining notes are on the crystal's structure and ground state.", "Nearly all the compounds of Fr from which the hull is built are copies of like elements' compounds, so a missing competing phase is likelier than usual.", "Few compounds of Pa have been made, so a missing competing phase is likelier than usual.", "The gap in r²SCAN+rVV10 is typically 20 to 30% too narrow, by our tests.", "With spin–orbit coupling a gap in r²SCAN+rVV10 is usually too narrow, so it needn't be nearer the real one than the gap without."], "caution": "Some of these results are doubtful; see the notes after them.", "structure": {"cell": {"a": 17.523, "b": 6.084, "c": 9.647, "beta": 116.92}, "sites": [["Fr", "2a", 0, 0, 0], ["Fr", "4i", 0.2853, 0, 0.2291], ["Fr", "4i", 0.3566, 0, 0.7206], ["Pa", "2c", 0, 0, 0.5], ["Se", "2d", 0, 0.5, 0.5], ["Se", "4i", 0.1362, 0, 0.4289], ["Se", "4i", 0.1213, 0, 0.8064]], "relaxed_in": "r²SCAN+rVV10", "starting_structure": "a guess, made by putting other elements into another crystal's structure, with its cell estimated from like compounds, by learned potentials and a fit to DFT's volumes"}, "values": {"sites": {"Fr1": {"Vzz_1e21_V_per_m2": -55.0, "asymmetry": 0.77}, "Fr2": {"Vzz_1e21_V_per_m2": 10.1, "asymmetry": 0.36}, "Fr3": {"Vzz_1e21_V_per_m2": 20.5, "asymmetry": 0.57}, "Pa": {"Vzz_1e21_V_per_m2": 34.9, "asymmetry": 0.43, "Vzz_axis": "along b (towards a neighbouring Se)"}, "Se1": {"Vzz_1e21_V_per_m2": 8.59, "asymmetry": 0.86}, "Se2": {"Vzz_1e21_V_per_m2": -1.01, "asymmetry": 0.49}, "Se3": {"Vzz_1e21_V_per_m2": 2.55, "asymmetry": 0.97}}}, "ground_state": {"method": "r²SCAN+rVV10", "program": "dft", "energy_above_hull_meV_per_atom": 26, "magnetic_order": "none"}, "notes_on_the_results": {"notes": ["Where the asymmetry is near 1, Vzz's sign and axis say little.", "The remaining notes are on the crystal's structure and ground state.", "The crystal's relaxation moved far from the starting structure."]}, "run_times": {"this_property": ["r²SCAN+rVV10 single point with electric field gradients (11 atoms, 100 k-points, 800 eV cutoff): 90 s on 16 vCPUs (Intel Xeon)."]}}